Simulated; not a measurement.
{"title": "Ordered monolayers of R–OH (R = octyl) on bare Rh(111)", "method": "Plane-wave PAW DFT in VASP 6.6.1, at 0 K with no vibrations. rev-vdW-DF2 relaxed the structures, and r²SCAN+rVV10, optB88-vdW and BEEF-vdW are single points on those. The three vdW-DFs use VASP's recommended PAW datasets at 500 eV, and r²SCAN+rVV10 harder ones at 600 eV. The single points have real-space projectors, a dipole correction and on a metal a finer mesh of k-points than the relaxations. Smearing is Gaussian, of 0.15 eV on a metal and otherwise 0.03, and energies are extrapolated to none. At each density, rigid molecules with extended chains were packed from random starts, the learned potential PET-MAD-S with D3 relaxed and varied the best of those, and DFT relaxed the lowest few. The free molecule is the lowest of up to four conformers, with its chain extended.", "known_errors": "This kind of calculation missed our marks against measured monolayers, each of which was compared at its measured density, or else at the one with the lowest energy per molecule. For 33 layers the change of work function was off by 0.5 to 0.6 eV (69 to 87%, by the functional), mostly too negative, which is about as poor as guessing one value. Only 8 of those were measured from a clean face, and there rev-vdW-DF2 was off by 0.4 eV (56%). The tilts of 22 were off by 23° (109%), mostly too large. The thicknesses of 13 were off by 18%, and the densities of 18 by 19%, both mostly too small. The energies are unchecked. A second, harder search of 55 random layers found a packing over 0.1 eV lower for 3 of them, by up to 0.3 eV (16%). It moved their changes of work function, which depend strongly on the packing, by about 0.14 eV (12%) on average, and by up to 1.6 eV. Finer k-points moved 16 layers' energies by at most 0.02 eV (0.3% on average). The layer is a perfect crystal with at most three molecules in its cell, on a flat face. So small a cell can space the heads unevenly, which overstates a layer's crowding. A real layer has disordered chains, domains and pinholes, and may rebuild the face, as thiolates do on Cu, Ag and Au by binding adatoms. The search started from the stated form of the head, with acidic protons free to move, so another form may be lower. No barrier to forming the layer, or to its falling apart, was calculated. The energies leave out the entropy that a gas loses on binding, and any solvent, so they don't by themselves say which density forms. ", "face": {"name": "bare Rh(111)", "made": "The slab was cut from the bulk crystal, with 4 atomic layers. The lowest 2 are held at the bulk's places. It keeps the lattice constants of r²SCAN+rVV10, and was relaxed again in each layer's own cell.", "caveat": "In r²SCAN+rVV10 this slab is slightly lower with weak magnetic moments, which are probably an artefact of the functional."}, "molecule": {"formula": "C₈H₁₈O", "smiles": "OCCCCCCCC", "R": "octyl"}, "equation": "R–OH → RO* + ½ H₂", "notation": "* marks what is on the face, and a negative energy is downhill from the clean face and the gas. A tilt is from the face's normal, and the thickness runs from the clean face's highest atom to each molecule's highest, both other than H, and is averaged over the cell's molecules. The change of work function is that of the vacuum level over the face, against that under the slab.", "layers": [{"molecules_per_nm²": 5.36, "area_per_molecule_Å²": 18.6, "molecules_in_the_cell": 1, "k_points": "10×10", "energy_of_the_equation_per_molecule_eV": {"rev-vdW-DF2": -0.8, "r²SCAN+rVV10": -0.9, "optB88-vdW": -1.12, "BEEF-vdW": -0.4}, "energy_per_area_in_rev-vdW-DF2_eV_per_nm²": -4.3, "change_of_work_function_eV": {"rev-vdW-DF2": -1.66, "r²SCAN+rVV10": -1.57, "optB88-vdW": -1.61, "BEEF-vdW": -1.45}, "work_function_of_the_clean_slab_eV": {"rev-vdW-DF2": 5.46, "r²SCAN+rVV10": 5.25, "optB88-vdW": 5.46, "BEEF-vdW": 5.36}, "tilt_of_each_tail_degrees": [14], "thickness_Å": 11.3, "gauche_bonds_within_the_cell's_tails": 0, "each_molecule's_bonds_to_the_face_Å": ["O–Rh 2.11, O–Rh 2.12"], "packings_relaxed_with_the_potential": 50, "DFT's_other_packings_above_it_eV_per_molecule": [0.01, 0.2]}, {"molecules_per_nm²": 4.6, "area_per_molecule_Å²": 21.7, "molecules_in_the_cell": 2, "k_points": "5×9", "energy_of_the_equation_per_molecule_eV": {"rev-vdW-DF2": -0.89, "r²SCAN+rVV10": -1.03, "optB88-vdW": -1.2, "BEEF-vdW": -0.44}, "energy_per_area_in_rev-vdW-DF2_eV_per_nm²": -4.1, "change_of_work_function_eV": {"rev-vdW-DF2": -1.56, "r²SCAN+rVV10": -1.48, "optB88-vdW": -1.52, "BEEF-vdW": -1.36}, "work_function_of_the_clean_slab_eV": {"rev-vdW-DF2": 5.46, "r²SCAN+rVV10": 5.25, "optB88-vdW": 5.46, "BEEF-vdW": 5.36}, "tilt_of_each_tail_degrees": [37, 36], "thickness_Å": 9.8, "gauche_bonds_within_the_cell's_tails": 0, "each_molecule's_bonds_to_the_face_Å": ["O–Rh 2.12, O–Rh 2.13", "O–Rh 2.11, O–Rh 2.12"], "packings_relaxed_with_the_potential": 80, "DFT's_other_packings_above_it_eV_per_molecule": [0.0, 0.01]}, {"molecules_per_nm²": 4.02, "area_per_molecule_Å²": 24.9, "molecules_in_the_cell": 1, "k_points": "9×9", "energy_of_the_equation_per_molecule_eV": {"rev-vdW-DF2": -0.95, "r²SCAN+rVV10": -1.1, "optB88-vdW": -1.25, "BEEF-vdW": -0.56}, "energy_per_area_in_rev-vdW-DF2_eV_per_nm²": -3.8, "change_of_work_function_eV": {"rev-vdW-DF2": -2.03, "r²SCAN+rVV10": -1.95, "optB88-vdW": -1.99, "BEEF-vdW": -1.87}, "work_function_of_the_clean_slab_eV": {"rev-vdW-DF2": 5.46, "r²SCAN+rVV10": 5.24, "optB88-vdW": 5.45, "BEEF-vdW": 5.35}, "tilt_of_each_tail_degrees": [43], "thickness_Å": 9.2, "gauche_bonds_within_the_cell's_tails": 0, "each_molecule's_bonds_to_the_face_Å": ["O–Rh 2.13, O–Rh 2.13, O–Rh 2.15"], "packings_relaxed_with_the_potential": 55, "DFT's_other_packings_above_it_eV_per_molecule": [0.04, 0.07]}], "between_the_densities": {"molecules_per_nm²_with_the_lowest_energy_per_molecule": {"rev-vdW-DF2": 4.02, "r²SCAN+rVV10": 4.02, "optB88-vdW": 4.02, "BEEF-vdW": 4.02}, "one_density_is_within_0.05_eV_of_the_lowest_in_every_method": true, "energy_of_each_added_molecule_eV": {"from 4.02 to 4.60 per nm²": {"rev-vdW-DF2": -0.5, "r²SCAN+rVV10": -0.6, "optB88-vdW": -0.9, "BEEF-vdW": 0.4}, "from 4.60 to 5.36 per nm²": {"rev-vdW-DF2": -0.2, "r²SCAN+rVV10": -0.1, "optB88-vdW": -0.6, "BEEF-vdW": -0.2}}, "note": "An added molecule's energy is a small difference between two layers, which magnifies their errors several times."}, "structure_of_one_layer": {"molecules_per_nm²": 4.6, "cell_Å": [[-6.696, -6.959, 0.0], [4.018, -2.32, 0.0], [0.0, 0.0, 36.0]], "atoms_Å": ["Rh 2.68 -3.09 1.00 held", "Rh 0.00 -1.55 3.19 held", "Rh 1.34 -2.32 5.35", "Rh 2.70 -3.14 7.50", "Rh 0.00 -3.09 1.00 held", "Rh 1.34 -3.87 3.19 held", "Rh -1.33 -2.32 5.34", "Rh 0.04 -3.09 7.50", "Rh -2.68 -7.73 1.00 held", "Rh -5.36 -6.19 3.19 held", "Rh -4.02 -6.96 5.33", "Rh -2.71 -7.71 7.60", "Rh 1.34 -0.77 1.00 held", "Rh 2.68 -1.55 3.19 held", "Rh 0.03 -0.00 5.38", "Rh 1.37 -0.77 7.59", "Rh -1.34 -5.41 1.00 held", "Rh 0.00 -6.19 3.19 held", "Rh -2.68 -4.64 5.33", "Rh -1.37 -5.40 7.59", "Rh -4.02 -5.41 1.00 held", "Rh -2.68 -6.19 3.19 held", "Rh -1.36 -6.95 5.42", "Rh -4.06 -5.38 7.49", "Rh -2.68 -3.09 1.00 held", "Rh -1.34 -3.87 3.19 held", "Rh 0.02 -4.66 5.38", "Rh -2.66 -3.11 7.58", "O 2.66 -0.74 9.27", "C 2.68 -1.85 10.17", "C 1.44 -1.92 11.04", "C 1.56 -3.04 12.07", "C 0.41 -3.11 13.06", "C 0.59 -4.24 14.08", "C -0.51 -4.32 15.14", "C -0.27 -5.44 16.16", "C -1.35 -5.51 17.24", "H 2.79 -2.83 9.61", "H 3.60 -1.75 10.78", "H 0.56 -2.08 10.39", "H 1.30 -0.95 11.55", "H 2.51 -2.92 12.63", "H 1.65 -4.01 11.53", "H 0.32 -2.14 13.60", "H -0.55 -3.25 12.52", "H 0.66 -5.20 13.55", "H 1.57 -4.11 14.59", "H -0.57 -3.35 15.68", "H -1.49 -4.46 14.65", "H -0.22 -6.40 15.62", "H 0.72 -5.30 16.63", "H -1.39 -4.57 17.82", "H -2.35 -5.66 16.80", "H -1.16 -6.33 17.95", "O -1.82 -4.14 9.23", "C -2.72 -4.58 10.26", "C -2.09 -5.61 11.18", "C -3.05 -5.93 12.32", "C -2.58 -7.03 13.28", "C -3.60 -7.30 14.39", "C -3.20 -8.41 15.35", "C -4.24 -8.64 16.45", "C -3.88 -9.77 17.41", "H -3.02 -3.68 10.83", "H -3.65 -5.01 9.80", "H -1.13 -5.23 11.57", "H -1.87 -6.52 10.59", "H -4.03 -6.22 11.89", "H -3.24 -5.01 12.90", "H -2.40 -7.96 12.71", "H -1.61 -6.75 13.72", "H -3.76 -6.36 14.96", "H -4.58 -7.54 13.93", "H -3.06 -9.36 14.78", "H -2.22 -8.18 15.81", "H -4.37 -7.70 17.02", "H -5.22 -8.84 15.99", "H -3.78 -10.73 16.86", "H -2.92 -9.58 17.91", "H -4.65 -9.91 18.19"]}, "run_times": ["rev-vdW-DF2 relaxation of a molecule in VASP, with the learned potential PET-MAD-S choosing the steps, 2 runs (27 atoms): 233 to 370 s each on 32 vCPUs (AMD EPYC).", "single points of a molecule in VASP, in rev-vdW-DF2, optB88-vdW, BEEF-vdW (27 atoms): 374 s on 32 vCPUs (AMD EPYC).", "single points of a molecule in VASP, in r²SCAN+rVV10 (27 atoms): 314 s on 32 vCPUs (Intel Xeon).", "rev-vdW-DF2 relaxation of a molecule in VASP, with the learned potential PET-MAD-S choosing the steps (2 atoms): 160 s on 8 vCPUs (AMD EPYC).", "single points of a molecule in VASP, in rev-vdW-DF2, optB88-vdW, BEEF-vdW (2 atoms): 206 s on 8 vCPUs (AMD EPYC).", "single points of a molecule in VASP, in r²SCAN+rVV10 (2 atoms): 183 s on 8 vCPUs (AMD EPYC).", "search over packings with the learned potential PET-MAD-S and D3, 2 runs (38 to 42 atoms): 146 to 182 s each on 16 vCPUs (Intel Xeon).", "rev-vdW-DF2 relaxation in VASP, with the learned potential PET-MAD-S choosing the steps, 13 runs (12 to 42 atoms): 808 to 3,963 s each on 16 vCPUs (AMD EPYC, Intel Xeon).", "single points in VASP, in rev-vdW-DF2, optB88-vdW, BEEF-vdW, 7 runs (12 to 42 atoms): 1,677 to 5,321 s each on 16 vCPUs (AMD EPYC, Intel Xeon).", "single points in VASP, in r²SCAN+rVV10, 6 runs (12 to 80 atoms): 1,604 to 8,922 s each on 32 vCPUs (AMD EPYC, Intel Xeon).", "single points in VASP, in rev-vdW-DF2, with spin, 2 runs (38 to 42 atoms): 953 to 1,063 s each on 16 vCPUs (AMD EPYC, Intel Xeon).", "search over packings with the learned potential PET-MAD-S and D3 (80 atoms): 357 s on 32 vCPUs (Intel Xeon).", "rev-vdW-DF2 relaxation in VASP, with the learned potential PET-MAD-S choosing the steps, 3 runs (80 atoms): 2,647 to 6,203 s each on 32 vCPUs (AMD EPYC, Intel Xeon).", "single points in VASP, in rev-vdW-DF2, optB88-vdW, BEEF-vdW (80 atoms): 4,709 s on 32 vCPUs (AMD EPYC).", "single points in VASP, in rev-vdW-DF2, with spin (80 atoms): 1,556 s on 32 vCPUs (AMD EPYC)."]}